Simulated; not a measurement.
{"material": "P4₂/mnm IrO₂(100) on Cmcm La₃TaO₇(001)", "family": "metals on semiconductors and insulators", "design": {"substrate": "La3TaO7", "film": "IrO2", "fit": 1}, "method": "One abrupt interface between two stoichiometric slabs in vacuum, at 0 K, with the film strained to the substrate. Each crystal was relaxed beforehand in r²SCAN+rVV10 in VASP. The learned potential PET-MAD ranked its faces and endings, and with D3 chose the arrangement, and but for a ferromagnet set the film's thinning and inner displacements and each slab's far face, which DFT holds as they are. r²SCAN+rVV10 in our DFT code (PAW, 480 eV, dipole correction) relaxed up to 6 Å on each side of the interface, and the same atoms of each slab alone, for up to three pairs of endings. The values are those of the pair with the highest work of separation less what its two cuts cost in the potential. Band edges are those of the unstrained bulk crystals in HSE06, plus any spin–orbit shift from r²SCAN in VASP, lined up by the atoms' potentials in each slab's middle, and followed to the interface along any field there.", "check_against_measurements": {"summary": "The barriers were compared with published measurements on 249 pairs, whatever face was measured and with a pair's two barriers related by its measured gap, and were 0.45 eV off for electrons and 0.53 for holes (root mean square), with the largest misses on wide gaps. Their differences between two substrates under one metal beat predicting none, though for electrons only narrowly without the gaps of over 5 eV, but those between two metals on one substrate didn't: they were 0.44 eV off against 0.38, though 70% of those measured at 0.2 eV or more had the right sign. The works were compared with those of 62 pairs, mostly from liquid drops on ceramics or glass and then raised by 28% (the median by which the solid metals' calculated surface energies exceed their liquids' measured surface tensions), and were 0.76 J/m² too high on average, most of all on nitrides, SiC and diamond, and their differences were worse than predicting none (1.04 against 0.54 J/m²). The dipole is unchecked. Where two metals' barriers were calculated to differ by 0.65 eV or more, the measured difference was typically a third of that, so a ranking of metals is the calculation's, and may not hold in real contacts. The 25 electron barriers that were calculated at 0.6 eV or less, with 1.5 eV or more for holes, were 0.5 eV too low on average. About a fifth of the library was added after this comparison: most of its magnets, ordered alloys and semimetals, every crystal of over 24 atoms, and those with Pr, Nd or a noble gas. Eleven electron barriers with those metals, seven of them Cr's, were then 0.77 eV off, or 0.43 without Cr on BN, which was 2.2 eV too low. Three more were stopped unfinished.", "properties": {"electron barrier": {"bar": "missed, with an error in a change of substrate of 0.63 eV, against a bar of 0.40 and 1.31 for predicting no change", "least_change_taken_as_resolved": "0.65 eV"}, "hole barrier": {"bar": "missed, with an error in a change of substrate of 0.80 eV, against a bar of 0.40 and 1.71 for predicting no change", "least_change_taken_as_resolved": "0.8 eV"}}, "failed": {"a barrier's change between two metals on one substrate": "an error of 0.44 eV, against a bar of 0.40 and 0.38 for predicting no change", "work of separation": "an error in a change of 1.04 J/m², against a bar of 0.45 and 0.54 for predicting no change"}}, "known_limit": "Against measurements of liquid metals on crystals with a gap, this method's works of separation did worse than predicting no change. They are those of ideal, clean faces, and can be many times the measured ones, above all on diamond, SiC and nitrides. Where a line on other endings gives only their values, their warnings weren't printed. Such an ending may have a field, charge in its bands, next to no gap or rearranged atoms, as about half of those in a test of junctions did.", "warnings": ["Nothing tests whether the two crystals would react, or whether this interface could be grown. Other faces, endings or oxygen contents can give very different values."], "caution": "Some of these results are doubtful; see the notes after them.", "substrate": {"formula": "La3TaO7", "space_group": "Cmcm", "lattice_lengths_A": [11.17, 7.529, 7.749], "face": "(001)", "cells_in_the_ending": 1, "outer_planes_before_relaxing": "LaTaO₂, O₂ at 0.5 Å, La₂O₃ at 2.2 Å", "hse06_gap_eV": 4.93, "spin_orbit_coupling_included": true, "bare_ionisation_energy_eV": 7.23, "bare_electron_affinity_eV": 2.3}, "film": {"formula": "IrO2", "space_group": "P4_2/mnm", "lattice_lengths_A": [4.47, 4.47, 3.159], "face": "(100)", "cells_in_the_ending": 1, "outer_planes_before_relaxing": "O, Ir at 0.9 Å, O at 1.7 Å, O at 2.2 Å", "bare_work_function_eV": 6.18}, "fit": "6 cells of IrO₂(100) on 2 of La₃TaO₇(001), with [01-2] along [010], in 84.1 Å² and 218 atoms; the film is strained by +2.0% and −2.7% in the plane and +0.5% along its normal", "values": {"electron_barrier_eV": 3.32, "hole_barrier_eV": 1.61, "work_of_separation_J_per_m2": 1.91, "shortest_distance_across_A": 1.99, "interface_dipole_eV": 0.56}, "standard_errors": {}, "definitions": {"electron_barrier_eV": "The substrate's conduction edge less the Fermi level.", "hole_barrier_eV": "The Fermi level less the substrate's valence edge.", "work_of_separation_J_per_m2": "The energy to part the interface into two relaxed slabs, with the film still strained.", "shortest_distance_across_A": "The shortest distance between an atom of the substrate and one of the film.", "interface_dipole_eV": "How far joining raises the film's levels against the substrate's, from where a common vacuum level puts them."}, "search": ["the learned potential PET-MAD, with D3's dispersion, relaxed 32 placings of 2 pairs of endings, and has a work of separation of 1.80 J/m² for this one", "La₃TaO₇ ends, before relaxing and in one cell of its face, in LaTaO₂, O₂ at 0.5 Å, La₂O₃ at 2.2 Å", "IrO₂ ends, before relaxing and in one cell of its face, in O, Ir at 0.9 Å, O at 1.7 Å, O at 2.2 Å"], "other_endings": ["in the same DFT with La₃TaO₇ ending in La₂O₃, LaTaO₂ at 1.8 Å, O₂ at 2.2 Å, which ranks 0.96 J/m² behind: electron barrier 3.84 eV, hole barrier 1.09 eV, dipole +2.18 eV and work of separation 0.98 J/m²"], "bonding": "shortest distance across 1.99 Å (O–Ta, the film's atom first); contacts within 1.17 times their covalent radii and 0.7 Å of both atoms' shortest: O–Ta 2.4 per nm² at 1.99–2.07 Å, Ir–O 5.9 per nm² at 2.01–2.09 Å, O–La 5.9 per nm² at 2.37–2.75 Å", "structure": {"cell_A": [[-4.208, 6.243, 0.0], [-9.263, -6.243, 0.0], [0.0, 0.0, 46.08]], "symbols": "La La O O O O O La Ta O O La La O O O O O La Ta O O La La O O O O O La Ta O O La La O O O O O La Ta O O La La O O O O O La Ta O O La La O O O O O La Ta O O La La O O O O O La Ta O O La La O O O O O La Ta O O La La O O O O O La Ta O O La La O O O O O La Ta O O O Ir O O Ir O O Ir O O Ir O O Ir O O Ir O O Ir O O Ir O O Ir O O Ir O O Ir O O Ir O O Ir O O Ir O O Ir O O Ir O O Ir O O Ir O O Ir O O Ir O O Ir O O Ir O O Ir O O Ir O O Ir O O Ir O O Ir O O Ir O O Ir O O Ir O O Ir O O Ir O O Ir O O Ir O O Ir O O Ir O", "substrate_atoms": 110, "positions_from_the_learned_potential_A": [[-8.6, -3.04, 7.18], [-3.22, 0.59, 7.17], [-1.79, 2.66, 7.09], [-5.43, 1.07, 7.12], [-8.21, -0.8, 7.13], [-4.06, 3.55, 8.66], [-11.03, -1.14, 8.66], [-6.63, -0.16, 8.86], [-2.13, 3.15, 8.92], [-9.45, -3.38, 9.3], [-2.59, 1.25, 9.29], [-5.03, 2.92, 10.91], [-10.09, -0.49, 10.91], [-2.4, 3.56, 10.9], [-7.81, -0.98, 10.86], [-5.42, 0.62, 10.87], [-9.43, -3.5, 12.55], [-2.48, 1.19, 12.55], [-6.74, 0.0, 12.81], [-2.1, 3.12, 12.81], [-4.04, 3.5, 13.08], [-10.99, -1.19, 13.08], [-8.42, -2.96, 14.75], [-3.36, 0.46, 14.75], [-11.09, -3.53, 14.75], [-5.64, 0.97, 14.75], [-8.05, -0.65, 14.75], [-4.04, 3.5, 16.42], [-10.99, -1.19, 16.42], [-6.74, 0.0, 16.69], [-2.1, 3.12, 16.69], [-9.43, -3.5, 16.95], [-2.48, 1.19, 16.95], [-5.05, 2.96, 18.62], [-10.11, -0.46, 18.62], [-11.64, -2.72, 18.62], [-7.83, -0.97, 18.62], [-5.43, 0.65, 18.62], [-9.47, -3.55, 20.36], [-2.58, 1.19, 20.28], [-6.62, 0.03, 20.62], [-2.19, 3.06, 20.61], [-4.01, 3.62, 20.81], [-10.94, -1.24, 20.76], [-8.38, -2.97, 22.37], [-3.55, 0.35, 22.95], [-2.02, 2.57, 22.61], [-5.74, 1.35, 22.79], [-8.12, -0.6, 22.29], [-3.51, 4.59, 24.9], [-10.51, -1.31, 23.7], [-7.16, 0.13, 24.35], [-11.2, -2.89, 24.43], [-9.28, -3.73, 24.65], [-3.34, 2.02, 24.95], [-6.08, 3.21, 7.18], [-9.95, 0.59, 7.17], [-8.53, 2.66, 7.09], [-7.96, -5.18, 7.12], [-1.47, -0.8, 7.13], [-6.59, -2.69, 8.66], [-4.29, -1.14, 8.66], [-13.36, -0.16, 8.86], [-4.65, -3.09, 8.92], [-6.92, 2.86, 9.3], [-9.32, 1.25, 9.29], [-7.55, -3.32, 10.91], [-3.35, -0.49, 10.91], [-4.93, -2.68, 10.9], [-5.28, 5.26, 10.86], [-12.16, 0.62, 10.87], [-6.9, 2.74, 12.55], [-9.21, 1.19, 12.55], [0.0, 0.0, 12.81], [-4.63, -3.12, 12.81], [-6.57, -2.74, 13.08], [-4.26, -1.19, 13.08], [-5.9, 3.29, 14.75], [-10.1, 0.46, 14.75], [-8.57, 2.72, 14.75], [-8.17, -5.27, 14.75], [-1.31, -0.65, 14.75], [-6.57, -2.74, 16.42], [-4.26, -1.19, 16.42], [0.0, 0.0, 16.69], [-4.63, -3.12, 16.69], [-6.9, 2.74, 16.95], [-9.21, 1.19, 16.95], [-7.57, -3.29, 18.62], [-3.37, -0.46, 18.62], [-4.9, -2.72, 18.62], [-5.3, 5.27, 18.62], [-12.16, 0.65, 18.62], [-6.89, 2.86, 20.1], [-9.08, 1.23, 20.14], [-0.22, -0.11, 20.7], [-8.68, 3.19, 20.54], [-6.55, -2.89, 20.82], [-4.4, -1.11, 20.77], [-5.69, 3.54, 23.62], [-10.15, 0.52, 22.07], [-8.33, 2.72, 22.46], [-8.25, -5.38, 22.38], [-1.72, -0.87, 22.41], [-6.47, -3.95, 23.75], [-5.67, -1.3, 23.21], [-12.07, 0.55, 24.76], [-4.98, -2.79, 24.05], [-3.56, -1.39, 24.8], [-7.84, 2.21, 25.01], [-7.65, -4.28, 38.99], [-11.4, 0.39, 37.97], [-10.4, 1.92, 37.11], [-12.71, 0.34, 36.57], [-9.33, -4.32, 35.72], [-9.99, 0.39, 34.85], [-7.96, -4.3, 34.32], [-11.37, 0.36, 33.45], [-10.43, 1.9, 32.59], [-12.74, 0.34, 32.07], [-9.34, -4.31, 31.21], [-10.04, 0.41, 30.36], [-8.02, -4.25, 29.76], [-11.41, 0.41, 28.93], [-10.36, 1.89, 28.09], [-12.65, 0.37, 27.32], [-9.58, -4.24, 26.64], [-9.79, 0.42, 25.73], [-3.02, -1.16, 38.99], [-6.77, 3.51, 37.97], [-5.77, 5.04, 37.11], [-8.08, 3.46, 36.57], [-4.69, -1.19, 35.72], [-5.36, 3.51, 34.85], [-3.33, -1.18, 34.32], [-6.74, 3.48, 33.45], [-5.8, 5.02, 32.59], [-8.11, 3.46, 32.07], [-4.71, -1.2, 31.2], [-5.38, 3.5, 30.36], [-3.38, -1.2, 29.77], [-6.71, 3.48, 28.93], [-5.71, 5.05, 28.19], [-8.02, 3.48, 27.49], [-4.61, -1.18, 26.62], [-5.53, 3.46, 26.0], [-12.0, -1.16, 38.99], [-11.54, -2.73, 37.97], [-10.54, -1.21, 37.11], [-3.59, 3.46, 36.57], [-4.41, 5.05, 35.72], [-10.14, -2.73, 34.85], [-12.31, -1.18, 34.32], [-11.51, -2.76, 33.45], [-10.57, -1.22, 32.59], [-3.62, 3.46, 32.07], [-4.44, 5.05, 31.22], [-10.2, -2.72, 30.4], [-12.39, -1.14, 29.78], [-11.55, -2.76, 29.0], [-10.56, -1.19, 28.3], [-3.62, 3.44, 27.56], [-4.5, 4.98, 26.66], [-10.62, -2.56, 26.29], [-7.37, 1.96, 38.99], [-6.91, 0.39, 37.97], [-5.91, 1.92, 37.11], [-8.22, 0.34, 36.57], [-9.04, 1.93, 35.72], [-5.5, 0.39, 34.85], [-7.68, 1.95, 34.32], [-6.88, 0.36, 33.45], [-5.94, 1.9, 32.59], [-8.25, 0.34, 32.07], [-9.06, 1.93, 31.19], [-5.53, 0.39, 30.37], [-7.7, 1.94, 29.76], [-6.82, 0.37, 28.92], [-5.83, 1.88, 28.11], [-8.03, 0.35, 27.34], [-9.0, 1.97, 26.67], [-5.38, 0.41, 25.76], [-2.88, 1.96, 38.99], [-2.42, 0.39, 37.97], [-1.42, 1.92, 37.11], [-3.73, 0.34, 36.57], [-4.55, 1.93, 35.72], [-1.01, 0.39, 34.85], [-3.19, 1.95, 34.32], [-2.39, 0.36, 33.45], [-1.45, 1.9, 32.59], [-3.76, 0.34, 32.07], [-4.58, 1.92, 31.22], [-1.07, 0.39, 30.41], [-3.25, 1.93, 29.8], [-2.39, 0.35, 28.98], [-1.34, 1.87, 28.3], [-3.59, 0.34, 27.43], [-4.49, 1.92, 26.65], [-1.04, 0.33, 25.74], [-7.51, -1.16, 38.99], [-7.05, -2.73, 37.97], [-6.05, -1.21, 37.11], [-8.36, -2.78, 36.57], [-9.18, -1.19, 35.72], [-5.65, -2.73, 34.85], [-7.82, -1.18, 34.32], [-7.02, -2.76, 33.45], [-6.08, -1.22, 32.59], [-8.4, -2.78, 32.07], [-9.2, -1.18, 31.19], [-5.66, -2.73, 30.32], [-7.84, -1.15, 29.75], [-7.01, -2.74, 28.89], [-5.96, -1.18, 28.09], [-8.42, -2.75, 27.5], [-9.3, -1.11, 26.86], [-5.79, -2.64, 25.91]], "relaxed_positions_A": [[-8.6, -3.04, 7.18], [-3.22, 0.59, 7.17], [-1.79, 2.66, 7.09], [-5.43, 1.07, 7.12], [-8.21, -0.8, 7.13], [-4.06, 3.55, 8.66], [-11.03, -1.14, 8.66], [-6.63, -0.16, 8.86], [-2.13, 3.15, 8.92], [-9.45, -3.38, 9.3], [-2.59, 1.25, 9.29], [-5.03, 2.92, 10.91], [-10.09, -0.49, 10.91], [-2.4, 3.56, 10.9], [-7.81, -0.98, 10.86], [-5.42, 0.62, 10.87], [-9.43, -3.5, 12.55], [-2.48, 1.19, 12.55], [-6.74, 0.0, 12.81], [-2.1, 3.12, 12.81], [-4.04, 3.5, 13.08], [-10.99, -1.19, 13.08], [-8.42, -2.96, 14.75], [-3.36, 0.46, 14.75], [-11.09, -3.53, 14.75], [-5.64, 0.97, 14.75], [-8.05, -0.65, 14.75], [-4.04, 3.5, 16.42], [-10.99, -1.19, 16.42], [-6.74, 0.0, 16.69], [-2.1, 3.12, 16.69], [-9.43, -3.5, 16.95], [-2.48, 1.19, 16.95], [-5.05, 2.96, 18.62], [-10.11, -0.46, 18.62], [-11.64, -2.72, 18.62], [-7.83, -0.97, 18.62], [-5.43, 0.65, 18.62], [-9.48, -3.61, 20.39], [-2.59, 1.18, 20.35], [-6.71, 0.29, 20.56], [-2.21, 3.08, 20.58], [-4.01, 3.63, 20.87], [-10.86, -1.28, 20.81], [-8.44, -2.96, 22.35], [-3.54, 0.36, 22.92], [-2.02, 2.61, 22.65], [-5.74, 1.37, 22.82], [-8.11, -0.58, 22.31], [-3.51, 4.6, 24.94], [-10.51, -1.28, 23.74], [-7.17, 0.14, 24.28], [-11.2, -2.87, 24.44], [-9.29, -3.73, 24.69], [-3.36, 2.02, 24.98], [-6.08, 3.21, 7.18], [-9.95, 0.59, 7.17], [-8.53, 2.66, 7.09], [-7.96, -5.18, 7.12], [-1.47, -0.8, 7.13], [-6.59, -2.69, 8.66], [-4.29, -1.14, 8.66], [-13.36, -0.16, 8.86], [-4.65, -3.09, 8.92], [-6.92, 2.86, 9.3], [-9.32, 1.25, 9.29], [-7.55, -3.32, 10.91], [-3.35, -0.49, 10.91], [-4.93, -2.68, 10.9], [-5.28, 5.26, 10.86], [-12.16, 0.62, 10.87], [-6.9, 2.74, 12.55], [-9.21, 1.19, 12.55], [0.0, 0.0, 12.81], [-4.63, -3.12, 12.81], [-6.57, -2.74, 13.08], [-4.26, -1.19, 13.08], [-5.9, 3.29, 14.75], [-10.1, 0.46, 14.75], [-8.57, 2.72, 14.75], [-8.17, -5.27, 14.75], [-1.31, -0.65, 14.75], [-6.57, -2.74, 16.42], [-4.26, -1.19, 16.42], [0.0, 0.0, 16.69], [-4.63, -3.12, 16.69], [-6.9, 2.74, 16.95], [-9.21, 1.19, 16.95], [-7.57, -3.29, 18.62], [-3.37, -0.46, 18.62], [-4.9, -2.72, 18.62], [-5.3, 5.27, 18.62], [-12.16, 0.65, 18.62], [-6.89, 2.82, 20.15], [-8.99, 1.18, 20.15], [-0.24, -0.05, 20.66], [-8.72, 3.22, 20.52], [-6.5, -3.18, 20.91], [-4.43, -1.12, 20.79], [-5.64, 3.55, 23.61], [-10.15, 0.59, 22.03], [-8.28, 2.73, 22.49], [-8.27, -5.38, 22.43], [-1.68, -0.82, 22.48], [-6.47, -3.91, 23.78], [-5.6, -1.27, 23.28], [-12.1, 0.55, 24.71], [-4.96, -2.82, 24.04], [-3.59, -1.38, 24.91], [-7.88, 2.2, 25.07], [-7.68, -4.27, 39.0], [-11.42, 0.4, 37.98], [-10.42, 1.93, 37.13], [-12.73, 0.35, 36.58], [-9.35, -4.3, 35.73], [-10.02, 0.4, 34.86], [-7.99, -4.29, 34.33], [-11.39, 0.37, 33.46], [-10.45, 1.91, 32.6], [-12.77, 0.35, 32.08], [-9.36, -4.3, 31.22], [-10.05, 0.41, 30.37], [-8.01, -4.23, 29.78], [-11.42, 0.42, 28.96], [-10.4, 1.91, 28.12], [-12.67, 0.39, 27.4], [-9.54, -4.22, 26.71], [-9.84, 0.44, 25.79], [-3.04, -1.15, 39.0], [-6.79, 3.52, 37.98], [-5.79, 5.05, 37.13], [-8.1, 3.47, 36.58], [-4.72, -1.18, 35.73], [-5.39, 3.52, 34.86], [-3.35, -1.17, 34.33], [-6.76, 3.5, 33.46], [-5.82, 5.03, 32.6], [-8.14, 3.47, 32.08], [-4.73, -1.19, 31.22], [-5.4, 3.52, 30.39], [-3.37, -1.18, 29.8], [-6.72, 3.5, 28.96], [-5.73, 5.07, 28.21], [-8.04, 3.5, 27.54], [-4.59, -1.17, 26.65], [-5.53, 3.47, 26.03], [-12.03, -1.15, 39.0], [-11.57, -2.72, 37.98], [-10.56, -1.2, 37.13], [-3.61, 3.47, 36.58], [-4.44, 5.06, 35.73], [-10.16, -2.72, 34.86], [-12.34, -1.17, 34.33], [-11.53, -2.75, 33.46], [-10.59, -1.21, 32.6], [-3.65, 3.47, 32.08], [-4.45, 5.06, 31.23], [-10.19, -2.71, 30.4], [-12.39, -1.12, 29.81], [-11.57, -2.75, 29.01], [-10.57, -1.21, 28.3], [-3.63, 3.47, 27.57], [-4.5, 5.01, 26.7], [-10.6, -2.57, 26.31], [-7.39, 1.97, 39.0], [-6.93, 0.4, 37.98], [-5.93, 1.93, 37.13], [-8.24, 0.35, 36.58], [-9.07, 1.94, 35.73], [-5.53, 0.4, 34.86], [-7.7, 1.96, 34.33], [-6.9, 0.37, 33.46], [-5.96, 1.91, 32.6], [-8.28, 0.35, 32.08], [-9.08, 1.94, 31.2], [-5.53, 0.4, 30.39], [-7.7, 1.96, 29.78], [-6.84, 0.39, 28.94], [-5.83, 1.9, 28.14], [-8.06, 0.35, 27.4], [-9.01, 1.98, 26.72], [-5.43, 0.42, 25.85], [-2.9, 1.97, 39.0], [-2.44, 0.4, 37.98], [-1.44, 1.93, 37.13], [-3.75, 0.35, 36.58], [-4.58, 1.94, 35.73], [-1.04, 0.4, 34.86], [-3.21, 1.96, 34.33], [-2.41, 0.37, 33.46], [-1.47, 1.91, 32.6], [-3.79, 0.35, 32.08], [-4.59, 1.94, 31.23], [-1.08, 0.4, 30.43], [-3.25, 1.95, 29.83], [-2.41, 0.37, 28.99], [-1.38, 1.88, 28.3], [-3.6, 0.36, 27.45], [-4.49, 1.94, 26.66], [-1.05, 0.37, 25.83], [-7.54, -1.15, 39.0], [-7.07, -2.72, 37.98], [-6.07, -1.2, 37.13], [-8.38, -2.77, 36.58], [-9.21, -1.18, 35.73], [-5.67, -2.72, 34.86], [-7.84, -1.17, 34.33], [-7.04, -2.75, 33.46], [-6.1, -1.21, 32.6], [-8.42, -2.77, 32.08], [-9.22, -1.18, 31.21], [-5.67, -2.72, 30.34], [-7.84, -1.13, 29.78], [-7.03, -2.72, 28.91], [-5.96, -1.18, 28.13], [-8.46, -2.72, 27.55], [-9.32, -1.09, 26.88], [-5.75, -2.62, 25.94]], "largest_force_eV_per_A": 0.043}, "notes_on_the_results": {"warnings": ["The interface has rearranged, moving an atom of O in La₃TaO₇ by 2.3 Å. The work includes that, and another search could end elsewhere."]}, "run_times": ["structure search with the learned potential PET-MAD and D3 (218 atoms): 861 s on 16 vCPUs (AMD EPYC).", "r²SCAN+rVV10 potentials and edges of a bulk crystal in our DFT code (22 atoms): 7 s on 16 vCPUs (AMD EPYC).", "HSE06 band edges of a bulk crystal in our DFT code (22 atoms): 7 s on 60 vCPUs (AMD EPYC).", "r²SCAN+rVV10 relaxation of a slab in our DFT code, 5 runs (108 to 218 atoms): 90 to 1,474 s each on 16 vCPUs (AMD EPYC).", "r²SCAN+rVV10 single point of a slab in our DFT code, 2 runs (218 atoms): 377 to 442 s each on 60 vCPUs (AMD EPYC).", "r²SCAN+rVV10 single point of a slab in our DFT code, 3 runs (108 to 110 atoms): 131 to 169 s each on 16 vCPUs (AMD EPYC, Intel Xeon)."]}